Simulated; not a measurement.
{"material": "Pmn2₁ Cu₂ZnSiS₄(010) on P4₂/mbc PdSe(100)", "family": "junctions of semiconductors and insulators", "design": {"substrate": "PdSe", "film": "Cu2ZnSiS4", "fit": 1}, "method": "One abrupt interface between two stoichiometric slabs in vacuum, at 0 K, with the film strained to the substrate. Indices are on the axes of each space group's standard setting. Each crystal was relaxed beforehand in r²SCAN+rVV10 in VASP. The learned potential PET-MAD ranked its faces and endings, and with D3 chose the arrangement, and but for magnetic metals and some other magnets set the film's thinning and inner displacements and each slab's far face, which DFT holds as they are. r²SCAN+rVV10 in our DFT code (PAW, 480 eV, dipole correction) relaxed up to 6 Å on each side of the interface, and the same atoms of each slab alone, for up to three pairs of endings. The values are those of the pair with the highest work of separation less the cost of its two cuts, which is the potential's less what the bare slabs gain in DFT. Band edges are those of the unstrained bulk crystals in HSE06, plus any spin–orbit shift from r²SCAN in VASP, lined up by the atoms' potentials in each slab's middle, and followed to the interface along any field there.", "check_against_measurements": {"summary": "The valence offsets were compared with published measurements on 103 pairs, whatever face was measured, and the conduction offsets on 40, many of them derived from measured gaps. They were 0.91 and 0.93 eV off (root mean square). Half of the valence offsets were within 0.38 eV, but 19 missed by over 1 eV, and the worst by 3.9 eV. Sorted afterwards, those with a face that is said to be made neutral by a partly filled plane, or with a warning of a field, did no better than predicting no change, and those with a gap of over 6 eV were about 1.2 eV off. The work and the dipole are unchecked. About a fifth of the library was added after this comparison: most of its magnets, ordered alloys and semimetals, every crystal of over 24 atoms, and those with Pr, Nd or a noble gas.", "properties": {"valence offset": {"bar": "missed, with a mean error in a change of 0.92 eV, against a bar of 0.35 and 1.76 for predicting no change", "least_change_taken_as_resolved": "0.95 eV"}, "conduction offset": {"bar": "missed, with a mean error in a change of 0.70 eV, against a bar of 0.35 and 1.42 for predicting no change", "least_change_taken_as_resolved": "0.95 eV"}}}, "warnings": ["Only those faces of PdSe that have small cells were tried, so it may have one of lower energy.", "Nothing tests how far the two crystals would react in time, or whether this interface could be grown. Other faces, endings or oxygen contents can give very different values."], "substrate": {"formula": "PdSe", "space_group": "P4_2/mbc", "lattice_lengths_A": [11.649, 11.649, 7.026], "face": "(100)", "cells_in_the_ending": 1, "outer_planes_before_relaxing": "Pd, Pd₂Se₄ at 0.7 Å, Pd₂ at 1.1 Å, Se₂ at 1.5 Å", "on_the_relaxed_bare_face": "each element's outermost atom lies at a depth of 0.0 Å for Se and 0.2 Å for Pd", "hse06_gap_eV": 0.91, "r2scan_rvv10_gap_without_spin_orbit_coupling_eV": 0.36, "spin_orbit_coupling_included": true, "bare_ionisation_energy_eV": 6.12, "bare_electron_affinity_eV": 5.22}, "film": {"formula": "Cu2ZnSiS4", "space_group": "Pmn2_1", "lattice_lengths_A": [7.283, 6.384, 6.099], "face": "(010)", "cells_in_the_ending": 1, "outer_planes_before_relaxing": "Cu₂S₂, ZnSiS₂ at 1.1 Å", "on_the_relaxed_bare_face": "each element's outermost atom lies at a depth of 0.0 Å for S, 0.8 Å for Cu, 1.2 Å for Si and 1.4 Å for Zn", "note": "The lattice lengths are the unstrained crystal's, and the bare levels the strained film's.", "hse06_gap_eV": 2.7, "r2scan_rvv10_gap_without_spin_orbit_coupling_eV": 1.81, "spin_orbit_coupling_included": true, "bare_ionisation_energy_eV": 5.76, "bare_electron_affinity_eV": 3.06}, "fit": "2 cells of Cu₂ZnSiS₄(010) on 1 of PdSe(100), with [100] along [001], in 81.8 Å² and 192 atoms; the film is strained by −3.5% and −4.5% in the plane and +3.9% along its normal", "values": {"valence_offset_eV": -0.26, "conduction_offset_eV": 1.53, "work_of_separation_J_per_m2": 1.01, "shortest_distance_across_A": 2.35, "interface_dipole_eV": -0.62, "alignment": "straddling (type I), with the lower conduction edge in PdSe and the higher valence edge in PdSe"}, "standard_errors": {}, "definitions": {"valence_offset_eV": "The film's valence edge less the substrate's.", "conduction_offset_eV": "The film's conduction edge less the substrate's.", "work_of_separation_J_per_m2": "The energy to part the interface into two relaxed slabs, with the film still strained.", "shortest_distance_across_A": "The shortest distance between an atom of the substrate and one of the film.", "interface_dipole_eV": "How far joining raises the film's levels against the substrate's, from where a common vacuum level puts them."}, "search": ["the learned potential PET-MAD, with D3's dispersion, relaxed 32 placings of 2 pairs of endings, and has a work of separation of 1.05 J/m² for this one", "PdSe ends, before relaxing and in one cell of its face, in Pd, Pd₂Se₄ at 0.7 Å, Pd₂ at 1.1 Å, Se₂ at 1.5 Å", "Cu₂ZnSiS₄ ends, before relaxing and in one cell of its face, in Cu₂S₂, ZnSiS₂ at 1.1 Å"], "other_endings": ["in the same DFT with PdSe ending in Pd, Se₂ at 0.6 Å, Pd₂ at 1.1 Å, Pd₂Se₄ at 1.5 Å, which ranks 0.49 J/m² behind: valence offset −0.17 eV, conduction offset +1.62 eV, dipole −0.36 eV and work of separation 0.59 J/m², with a bare ionisation energy of 5.95 eV for PdSe and Cu–Se nearest across (its joined cell's furthest atom, of Pd, moved 1.15 Å)"], "bonding": "shortest distance across 2.35 Å (Cu–Se, the film's atom first); contacts within 1.17 times their covalent radii and 0.7 Å of both atoms' shortest: Cu–Se 4.9 per nm² at 2.35–2.37 Å, S–Pd 4.9 per nm² at 2.41–2.42 Å", "structure": {"cell_A": [[7.026, 0.0, 0.0], [0.0, 11.649, 0.0], [0.0, 0.0, 56.0]], "symbols": "Pd Se Se Se Se Pd Pd Pd Pd Se Se Pd Pd Se Se Pd Pd Pd Pd Se Se Se Se Pd Pd Se Se Se Se Pd Pd Pd Pd Se Se Pd Pd Se Se Pd Pd Pd Pd Se Se Se Se Pd Pd Se Se Se Se Pd Pd Pd Pd Se Se Pd Pd Se Se Pd Pd Pd Pd Se Se Se Se Pd Pd Se Se Se Se Pd Pd Pd Pd Se Se Pd Pd Se Se Pd Pd Pd Pd Se Se Se Se Pd S S Cu Cu S Si Zn S S Zn Si S Cu Cu S S S S Cu Cu S Si Zn S S Zn Si S Cu Cu S S S S Cu Cu S Si Zn S S Zn Si S Cu Cu S S S S Cu Cu S Si Zn S S Zn Si S Cu Cu S S S S Cu Cu S Si Zn S S Zn Si S Cu Cu S S S S Cu Cu S Si Zn S S Zn Si S Cu Cu S S", "substrate_atoms": 96, "positions_from_the_learned_potential_A": [[0.0, 2.46, 7.52], [1.67, 4.37, 7.34], [5.37, 4.37, 7.34], [5.42, 9.22, 7.6], [1.61, 9.21, 7.6], [5.55, 6.81, 7.93], [1.48, 6.81, 7.93], [3.51, 10.69, 8.07], [3.52, 2.9, 8.03], [1.91, 1.09, 8.39], [5.13, 1.09, 8.39], [0.01, 4.52, 9.24], [0.0, 9.86, 9.37], [1.95, 7.1, 10.25], [5.08, 7.1, 10.25], [3.51, 9.01, 10.5], [3.51, 5.29, 10.78], [1.73, 1.3, 10.83], [5.3, 1.3, 10.83], [5.42, 3.76, 10.93], [1.61, 3.76, 10.93], [5.32, 10.52, 11.02], [1.7, 10.52, 11.02], [7.02, 7.31, 11.7], [0.0, 4.31, 12.69], [1.76, 1.12, 13.29], [5.27, 1.12, 13.29], [1.58, 7.89, 13.45], [5.44, 7.89, 13.45], [5.27, 10.33, 13.48], [1.76, 10.33, 13.48], [3.51, 6.35, 13.68], [3.51, 2.7, 13.83], [5.09, 4.54, 14.23], [1.93, 4.54, 14.23], [0.0, 1.66, 14.86], [0.0, 7.48, 15.29], [5.09, 10.37, 15.93], [1.93, 10.37, 15.93], [3.51, 8.52, 16.33], [3.51, 0.53, 16.48], [1.76, 4.51, 16.68], [5.27, 4.51, 16.68], [1.58, 2.06, 16.71], [5.44, 2.06, 16.71], [5.27, 6.95, 16.87], [1.76, 6.95, 16.87], [0.0, 10.14, 17.47], [0.0, 1.51, 18.52], [1.76, 4.7, 19.11], [5.27, 4.7, 19.11], [5.44, 9.59, 19.27], [1.58, 9.59, 19.27], [5.27, 7.14, 19.3], [1.76, 7.14, 19.3], [3.51, 11.12, 19.5], [3.51, 3.13, 19.65], [1.93, 1.28, 20.05], [5.09, 1.28, 20.05], [0.0, 4.16, 20.69], [0.0, 9.99, 21.12], [1.93, 7.1, 21.75], [5.09, 7.1, 21.75], [3.51, 8.95, 22.16], [3.51, 5.3, 22.3], [1.76, 1.31, 22.5], [5.27, 1.31, 22.5], [5.44, 3.76, 22.53], [1.58, 3.76, 22.53], [5.27, 10.52, 22.69], [1.76, 10.52, 22.69], [0.0, 7.34, 23.29], [7.03, 4.29, 24.36], [1.72, 1.1, 24.96], [5.32, 1.1, 24.96], [1.6, 7.84, 25.06], [5.43, 7.84, 25.06], [5.31, 10.29, 25.09], [1.73, 10.29, 25.09], [3.52, 6.29, 25.3], [3.52, 2.62, 25.5], [5.08, 4.49, 25.89], [1.95, 4.49, 25.89], [0.0, 1.61, 26.63], [0.0, 7.41, 26.85], [5.1, 10.32, 27.49], [1.93, 10.32, 27.48], [3.52, 8.51, 27.95], [3.52, 0.55, 27.91], [1.87, 4.49, 28.33], [5.18, 4.49, 28.33], [1.68, 2.05, 28.42], [5.35, 2.05, 28.41], [5.28, 6.96, 28.46], [1.75, 6.96, 28.46], [0.01, 10.26, 28.97], [5.21, 1.65, 48.66], [1.84, 1.65, 48.66], [5.39, 3.64, 47.82], [1.65, 3.64, 47.83], [3.52, 4.79, 47.45], [3.53, 1.1, 47.49], [0.02, 1.31, 47.26], [0.01, 4.78, 46.94], [3.53, 1.76, 45.44], [3.52, 4.06, 45.26], [0.02, 4.02, 44.96], [0.02, 1.91, 45.02], [5.19, 6.89, 44.05], [1.88, 6.89, 44.05], [5.32, 4.66, 43.91], [1.73, 4.66, 43.91], [5.23, 1.72, 41.86], [1.86, 1.72, 41.85], [5.34, 3.95, 41.78], [1.71, 3.95, 41.77], [3.53, 4.79, 40.74], [3.54, 1.08, 40.73], [0.02, 1.12, 40.58], [0.01, 4.66, 40.45], [3.52, 1.74, 38.72], [3.53, 4.03, 38.59], [0.03, 3.98, 38.43], [0.02, 1.88, 38.42], [5.22, 6.86, 37.39], [1.83, 6.86, 37.38], [5.37, 4.64, 37.31], [1.71, 4.63, 37.31], [5.18, 1.72, 35.22], [1.87, 1.72, 35.22], [5.38, 3.95, 35.15], [1.7, 3.95, 35.14], [3.53, 4.77, 34.13], [3.53, 1.07, 34.05], [0.01, 1.18, 33.99], [0.02, 4.66, 33.79], [3.52, 1.7, 32.02], [3.52, 3.98, 31.99], [0.01, 3.98, 31.77], [0.01, 1.88, 31.82], [5.33, 6.94, 30.82], [1.72, 6.95, 30.81], [5.32, 4.66, 30.72], [1.73, 4.66, 30.72], [5.21, 7.47, 48.66], [1.84, 7.48, 48.66], [5.39, 9.46, 47.82], [1.65, 9.47, 47.83], [3.52, 10.62, 47.45], [3.53, 6.92, 47.49], [0.02, 7.13, 47.26], [0.01, 10.61, 46.94], [3.53, 7.58, 45.44], [3.52, 9.88, 45.26], [0.02, 9.84, 44.96], [0.02, 7.73, 45.02], [5.19, 1.07, 44.05], [1.88, 1.07, 44.05], [5.32, 10.49, 43.91], [1.73, 10.49, 43.91], [5.23, 7.55, 41.86], [1.86, 7.55, 41.85], [5.34, 9.77, 41.78], [1.71, 9.77, 41.77], [3.53, 10.62, 40.74], [3.54, 6.9, 40.73], [0.02, 6.95, 40.58], [0.01, 10.48, 40.45], [3.52, 7.57, 38.72], [3.53, 9.86, 38.59], [0.03, 9.81, 38.43], [0.02, 7.7, 38.42], [5.22, 1.04, 37.39], [1.83, 1.03, 37.38], [5.37, 10.46, 37.31], [1.71, 10.45, 37.31], [5.19, 7.55, 35.24], [1.86, 7.55, 35.24], [5.3, 9.77, 35.16], [1.78, 9.77, 35.15], [3.54, 10.6, 34.03], [3.53, 6.88, 34.1], [0.01, 6.94, 34.03], [0.02, 10.53, 33.96], [3.52, 7.52, 32.07], [3.53, 9.79, 31.87], [0.02, 9.89, 31.96], [0.01, 7.79, 31.93], [5.27, 1.12, 30.6], [1.76, 1.12, 30.59], [5.41, 10.52, 30.74], [1.64, 10.52, 30.73]], "relaxed_positions_A": [[0.0, 2.46, 7.52], [1.67, 4.37, 7.34], [5.37, 4.37, 7.34], [5.42, 9.22, 7.6], [1.61, 9.21, 7.6], [5.55, 6.81, 7.93], [1.48, 6.81, 7.93], [3.51, 10.69, 8.07], [3.52, 2.9, 8.03], [1.91, 1.09, 8.39], [5.13, 1.09, 8.39], [0.01, 4.52, 9.24], [0.0, 9.86, 9.37], [1.95, 7.1, 10.25], [5.08, 7.1, 10.25], [3.51, 9.01, 10.5], [3.51, 5.29, 10.78], [1.73, 1.3, 10.83], [5.3, 1.3, 10.83], [5.42, 3.76, 10.93], [1.61, 3.76, 10.93], [5.32, 10.52, 11.02], [1.7, 10.52, 11.02], [7.02, 7.31, 11.7], [0.0, 4.31, 12.69], [1.76, 1.12, 13.29], [5.27, 1.12, 13.29], [1.58, 7.89, 13.45], [5.44, 7.89, 13.45], [5.27, 10.33, 13.48], [1.76, 10.33, 13.48], [3.51, 6.35, 13.68], [3.51, 2.7, 13.83], [5.09, 4.54, 14.23], [1.93, 4.54, 14.23], [0.0, 1.66, 14.86], [0.0, 7.48, 15.29], [5.09, 10.37, 15.93], [1.93, 10.37, 15.93], [3.51, 8.52, 16.33], [3.51, 0.53, 16.48], [1.76, 4.51, 16.68], [5.27, 4.51, 16.68], [1.58, 2.06, 16.71], [5.44, 2.06, 16.71], [5.27, 6.95, 16.87], [1.76, 6.95, 16.87], [0.0, 10.14, 17.47], [0.0, 1.51, 18.52], [1.76, 4.7, 19.11], [5.27, 4.7, 19.11], [5.44, 9.59, 19.27], [1.58, 9.59, 19.27], [5.27, 7.14, 19.3], [1.76, 7.14, 19.3], [3.51, 11.12, 19.5], [3.51, 3.13, 19.65], [1.93, 1.28, 20.05], [5.09, 1.28, 20.05], [0.0, 4.16, 20.69], [0.0, 9.99, 21.12], [1.93, 7.1, 21.75], [5.09, 7.1, 21.75], [3.51, 8.95, 22.16], [3.51, 5.3, 22.3], [1.76, 1.31, 22.5], [5.27, 1.31, 22.5], [5.44, 3.76, 22.53], [1.58, 3.76, 22.53], [5.27, 10.52, 22.69], [1.76, 10.52, 22.69], [0.0, 7.34, 23.29], [7.03, 4.3, 24.37], [1.71, 1.12, 24.97], [5.32, 1.12, 24.97], [1.6, 7.85, 25.07], [5.43, 7.86, 25.07], [5.35, 10.31, 25.09], [1.68, 10.31, 25.09], [3.52, 6.31, 25.33], [3.52, 2.64, 25.53], [5.08, 4.51, 25.92], [1.95, 4.51, 25.92], [0.0, 1.63, 26.65], [0.0, 7.42, 26.88], [5.09, 10.33, 27.48], [1.95, 10.33, 27.48], [3.52, 8.49, 27.91], [3.52, 0.57, 27.93], [1.85, 4.52, 28.36], [5.19, 4.52, 28.36], [1.67, 2.06, 28.44], [5.36, 2.06, 28.44], [5.29, 6.98, 28.5], [1.75, 6.98, 28.5], [0.01, 10.23, 28.97], [5.21, 1.66, 48.71], [1.83, 1.66, 48.71], [5.38, 3.65, 47.87], [1.64, 3.65, 47.87], [3.51, 4.8, 47.49], [3.52, 1.11, 47.54], [0.01, 1.32, 47.31], [0.0, 4.79, 46.98], [3.52, 1.77, 45.49], [3.52, 4.06, 45.3], [0.01, 4.02, 45.01], [0.01, 1.91, 45.07], [5.18, 6.9, 44.1], [1.87, 6.9, 44.09], [5.31, 4.67, 43.96], [1.72, 4.67, 43.95], [5.22, 1.73, 41.91], [1.85, 1.73, 41.9], [5.33, 3.96, 41.83], [1.7, 3.96, 41.82], [3.52, 4.8, 40.79], [3.53, 1.09, 40.78], [0.01, 1.13, 40.63], [0.0, 4.67, 40.49], [3.51, 1.75, 38.76], [3.53, 4.04, 38.63], [0.02, 3.99, 38.48], [0.01, 1.88, 38.47], [5.22, 6.87, 37.44], [1.82, 6.86, 37.43], [5.36, 4.65, 37.36], [1.7, 4.64, 37.35], [5.18, 1.73, 35.27], [1.86, 1.73, 35.26], [5.35, 3.96, 35.19], [1.7, 3.95, 35.18], [3.53, 4.78, 34.15], [3.52, 1.07, 34.09], [0.01, 1.15, 34.05], [0.01, 4.64, 33.83], [3.52, 1.69, 32.05], [3.52, 3.96, 32.02], [0.01, 3.95, 31.81], [0.01, 1.85, 31.89], [5.32, 6.93, 30.86], [1.72, 6.93, 30.86], [5.32, 4.65, 30.76], [1.73, 4.65, 30.76], [5.21, 7.48, 48.71], [1.83, 7.49, 48.71], [5.38, 9.47, 47.87], [1.64, 9.48, 47.87], [3.51, 10.63, 47.49], [3.52, 6.93, 47.54], [0.01, 7.14, 47.31], [0.0, 10.62, 46.98], [3.52, 7.59, 45.49], [3.52, 9.89, 45.3], [0.01, 9.85, 45.01], [0.01, 7.74, 45.07], [5.18, 1.08, 44.1], [1.87, 1.08, 44.09], [5.31, 10.5, 43.96], [1.72, 10.5, 43.95], [5.22, 7.56, 41.91], [1.85, 7.56, 41.9], [5.33, 9.78, 41.83], [1.7, 9.78, 41.82], [3.52, 10.62, 40.79], [3.53, 6.91, 40.78], [0.01, 6.96, 40.63], [0.0, 10.49, 40.49], [3.51, 7.58, 38.76], [3.53, 9.87, 38.63], [0.02, 9.82, 38.48], [0.01, 7.71, 38.47], [5.22, 1.05, 37.44], [1.82, 1.04, 37.43], [5.36, 10.47, 37.36], [1.7, 10.46, 37.35], [5.19, 7.56, 35.29], [1.85, 7.56, 35.28], [5.27, 9.77, 35.2], [1.78, 9.77, 35.19], [3.53, 10.6, 34.04], [3.52, 6.89, 34.14], [0.01, 6.91, 34.08], [0.01, 10.51, 34.0], [3.52, 7.53, 32.1], [3.52, 9.79, 31.87], [0.01, 9.87, 32.0], [0.01, 7.77, 31.98], [5.3, 1.11, 30.6], [1.74, 1.11, 30.6], [5.42, 10.52, 30.75], [1.62, 10.52, 30.75]], "largest_force_eV_per_A": 0.014}, "notes_on_the_results": {"warnings": ["In the slab of Cu₂ZnSiS₄, the elements' potentials have shifted from the bulk's by amounts that differ by 0.28 eV, and their mean places its edges."]}, "run_times": ["structure search with the learned potential PET-MAD and D3 (192 atoms): 581 s on 16 vCPUs (AMD EPYC).", "r²SCAN+rVV10 potentials and edges of a bulk crystal in our DFT code, 2 runs (16 to 48 atoms): 15 to 27 s each on 16 vCPUs (AMD EPYC).", "HSE06 band edges of a bulk crystal in our DFT code (48 atoms): 32 s on 60 vCPUs (AMD EPYC).", "HSE06 band edges of a bulk crystal in our DFT code (16 atoms): 15 s on 16 vCPUs (AMD EPYC).", "r²SCAN+rVV10 relaxation of a slab in our DFT code, 5 runs (96 to 192 atoms): 110 to 1,465 s each on 16 vCPUs (AMD EPYC, Intel Xeon).", "r²SCAN+rVV10 single point of a slab in our DFT code, 5 runs (96 to 192 atoms): 72 to 391 s each on 16 vCPUs (AMD EPYC, Intel Xeon)."]}